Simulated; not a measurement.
{"series": "Paramagnetic pairs with Al on a site of Si in 4H-SiC, at the charge -1", "what_changes": "its partner (a small v is a vacancy)", "about": "These values are gathered from the members' own records, and the series may have further members that aren't given here. A pair of members is compared in the methods that have both. The methods disagree on it if two put it in opposite orders, each by more than any stated margin, and it's otherwise too close to tell if one is within that margin. Signs are counted likewise. A percentage is null where the mean size is within the margin. Agreement between methods doesn't show that they're right.", "quantities": [{"quantity": "the principal hyperfine coupling of ¹³C, for the shell and along the axis where it's largest in HSE06, in MHz", "methods_and_checks": ["These are calculated by DFT in VASP, in HSE06, a dielectric-dependent PBE0, r²SCAN and PBEsol, all at HSE06's static structure, with no spin–orbit coupling. Even in the hybrids, a small isotropic part can be off by tens of per cent or more for that reason, as each record's tests on radicals show. Each cell has one k-point. For the same spin density a coupling goes as 1/S. Against measured couplings, HSE06's median error in size was 7% for nuclei other than transition-metal guests' own, which passed our check, and 39% for those, which missed it: d³ and d⁵ ions were too small, and the d⁷ and d⁸ ions of Co, Ni and Cu too large."], "members": [{"member": "Al_Si, S = 1/2", "note": "on the hexagonal site of Si and the hexagonal site of Si", "HSE06": 95.2, "DD-PBE0": 82.6, "r²SCAN": 98.7, "PBEsol": 60.5}, {"member": "B_C, S = 1/2", "note": "on the hexagonal site of Si and the quasi-cubic site of C", "HSE06": 27.9, "DD-PBE0": 26.8, "r²SCAN": 32.2, "PBEsol": 24.7}, {"member": "B_Si, S = 1/2", "note": "on the hexagonal site of Si and the quasi-cubic site of Si", "HSE06": 199.0, "DD-PBE0": 186.0, "r²SCAN": 243.0, "PBEsol": 151.0}, {"member": "Be_Si, S = 1", "note": "on the hexagonal site of Si and the hexagonal site of Si; another state is close. In PBEsol this coupling differs between the one k-point and a mesh by 11% of the larger.", "HSE06": 78.5, "DD-PBE0": 69.5, "r²SCAN": 90.2, "PBEsol": 49.0}, {"member": "Cl_C, S = 1/2", "note": "on the hexagonal site of C and the quasi-cubic site of Si. In PBEsol this coupling differs between the one k-point and a mesh by 26% of the larger.", "HSE06": 37.2, "DD-PBE0": 37.3, "r²SCAN": 40.8, "PBEsol": 37.6}, {"member": "F_i, S = 1/2", "note": "on the hexagonal site of Si; never the lowest charge", "HSE06": 173.0, "DD-PBE0": 163.0, "r²SCAN": 221.0, "PBEsol": 138.0}, {"member": "H_i, S = 1/2", "note": "on the quasi-cubic site of Si; never the lowest charge", "HSE06": 46.6, "DD-PBE0": 45.2, "r²SCAN": 51.7, "PBEsol": 41.7}, {"member": "Mg_Si, S = 1", "note": "on the hexagonal site of Si and the quasi-cubic site of Si; another state is close", "HSE06": 73.8, "DD-PBE0": 67.1, "r²SCAN": 92.8, "PBEsol": 52.9}, {"member": "Sc_Si, S = 1/2", "note": "on the hexagonal site of Si and the quasi-cubic site of Si", "HSE06": 168.0, "DD-PBE0": 154.0, "r²SCAN": 206.0, "PBEsol": 119.0}, {"member": "V_Si, S = 1/2", "note": "on the hexagonal site of Si and the quasi-cubic site of Si", "HSE06": -27.1, "DD-PBE0": -24.5, "r²SCAN": -25.5, "PBEsol": -21.7}], "agreement": {"margin": 1.0, "all methods": {"on_each_member's_sign": {"agree": 10, "disagree": 0}, "on_each_pair's_order": {"agree": 44, "disagree": 1}}, "DD-PBE0 against HSE06": {"on_each_member's_sign": {"agree": 10, "disagree": 0}, "on_each_pair's_order": {"agree": 45, "disagree": 0}, "mean_difference": -6.51, "mean_absolute_difference_as_percent_of_the_mean_size": 7.6, "mean_absolute_difference_in_changes_between_members_as_percent_of_their_mean_size": 8.5}, "r²SCAN against HSE06": {"on_each_member's_sign": {"agree": 10, "disagree": 0}, "on_each_pair's_order": {"agree": 44, "disagree": 1}, "mean_difference": 17.9, "mean_absolute_difference_as_percent_of_the_mean_size": 19.3, "mean_absolute_difference_in_changes_between_members_as_percent_of_their_mean_size": 24.0}, "PBEsol against HSE06": {"on_each_member's_sign": {"agree": 10, "disagree": 0}, "on_each_pair's_order": {"agree": 44, "disagree": 1}, "mean_difference": -21.9, "mean_absolute_difference_as_percent_of_the_mean_size": 24.9, "mean_absolute_difference_in_changes_between_members_as_percent_of_their_mean_size": 28.2}}}, {"quantity": "the principal hyperfine coupling of ²⁹Si, for the shell and along the axis where it's largest in HSE06, in MHz", "methods_and_checks": ["These are calculated by DFT in VASP, in HSE06, a dielectric-dependent PBE0, r²SCAN and PBEsol, all at HSE06's static structure, with no spin–orbit coupling. Even in the hybrids, a small isotropic part can be off by tens of per cent or more for that reason, as each record's tests on radicals show. Each cell has one k-point. For the same spin density a coupling goes as 1/S. Against measured couplings, HSE06's median error in size was 7% for nuclei other than transition-metal guests' own, which passed our check, and 39% for those, which missed it: d³ and d⁵ ions were too small, and the d⁷ and d⁸ ions of Co, Ni and Cu too large."], "members": [{"member": "Al_Si, S = 1/2", "note": "on the hexagonal site of Si and the hexagonal site of Si", "HSE06": 19.9, "DD-PBE0": 16.9, "r²SCAN": 17.9, "PBEsol": 11.0}, {"member": "B_C, S = 1/2", "note": "on the hexagonal site of Si and the quasi-cubic site of C", "HSE06": 24.2, "DD-PBE0": 21.9, "r²SCAN": 23.3, "PBEsol": 16.9}, {"member": "B_Si, S = 1/2", "note": "on the hexagonal site of Si and the quasi-cubic site of Si", "HSE06": 29.5, "DD-PBE0": 26.4, "r²SCAN": 28.7, "PBEsol": 19.7}, {"member": "Be_Si, S = 1", "note": "on the hexagonal site of Si and the hexagonal site of Si; another state is close", "HSE06": 14.4, "DD-PBE0": 12.6, "r²SCAN": 13.4, "PBEsol": 8.07}, {"member": "Cl_C, S = 1/2", "note": "on the hexagonal site of C and the quasi-cubic site of Si", "HSE06": -218.0, "DD-PBE0": -207.0, "r²SCAN": -234.0, "PBEsol": -187.0}, {"member": "F_i, S = 1/2", "note": "on the hexagonal site of Si; never the lowest charge", "HSE06": 31.5, "DD-PBE0": 28.2, "r²SCAN": 30.4, "PBEsol": 20.6}, {"member": "H_i, S = 1/2", "note": "on the quasi-cubic site of Si; never the lowest charge", "HSE06": -49.6, "DD-PBE0": -49.4, "r²SCAN": -53.5, "PBEsol": -48.8}, {"member": "Mg_Si, S = 1", "note": "on the hexagonal site of Si and the quasi-cubic site of Si; another state is close", "HSE06": 15.3, "DD-PBE0": 13.6, "r²SCAN": 14.5, "PBEsol": 9.9}, {"member": "Sc_Si, S = 1/2", "note": "on the hexagonal site of Si and the quasi-cubic site of Si", "HSE06": 30.7, "DD-PBE0": 27.0, "r²SCAN": 28.3, "PBEsol": 18.5}, {"member": "V_Si, S = 1/2", "note": "on the hexagonal site of Si and the quasi-cubic site of Si", "HSE06": -29.9, "DD-PBE0": -32.3, "r²SCAN": -36.3, "PBEsol": -38.1}], "agreement": {"margin": 1.0, "all methods": {"on_each_member's_sign": {"agree": 10, "disagree": 0}, "on_each_pair's_order": {"agree": 41, "disagree": 1, "too_close_to_tell": 3}}, "DD-PBE0 against HSE06": {"on_each_member's_sign": {"agree": 10, "disagree": 0}, "on_each_pair's_order": {"agree": 42, "disagree": 0, "too_close_to_tell": 3}, "mean_difference": -1.01, "mean_absolute_difference_as_percent_of_the_mean_size": 7.0, "mean_absolute_difference_in_changes_between_members_as_percent_of_their_mean_size": 5.3}, "r²SCAN against HSE06": {"on_each_member's_sign": {"agree": 10, "disagree": 0}, "on_each_pair's_order": {"agree": 42, "disagree": 0, "too_close_to_tell": 3}, "mean_difference": -3.53, "mean_absolute_difference_as_percent_of_the_mean_size": 7.6, "mean_absolute_difference_in_changes_between_members_as_percent_of_their_mean_size": 6.2}, "PBEsol against HSE06": {"on_each_member's_sign": {"agree": 10, "disagree": 0}, "on_each_pair's_order": {"agree": 41, "disagree": 1, "too_close_to_tell": 3}, "mean_difference": -3.72, "mean_absolute_difference_as_percent_of_the_mean_size": 21.8, "mean_absolute_difference_in_changes_between_members_as_percent_of_their_mean_size": 16.0}}}]}